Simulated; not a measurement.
{"film": "amorphous Ga–Zn oxide (Ga:Zn = 1:1)", "defect": "one H in an oxygen vacancy", "series": "Single H atoms in oxygen vacancies in amorphous Ga–Zn oxide (Ga:Zn = 1:1), from site to site", "method": "Plane-wave PAW DFT in our DFT code, at the one k-point (¼, ¼, ¼) and at the film's own fixed lattice. r²SCAN found the structures, with the middle of a smooth cutoff at 330 eV in the searches and then at 540 eV. HSE06, DD-PBE0 and HISS are single points at those structures, at 510 eV. DD-PBE0 has 1/ε∞ = 0.306 of exact exchange, by the film's calculated ε∞, and HISS is a double range-separated hybrid. An even number of electrons was relaxed without spin, and then tested for a lower magnetic state in r²SCAN, but in the hybrids only at saddles with a narrow gap. \"HSE06, relaxed\" is no single point, but has each structure converged again in HSE06. At each charge DFT relaxed starting structures about the site, and for a full shell that stayed there a learned potential proposed more. The lowest form at the site was taken, which needn't be the lowest in the cell. Where hops were searched, it then settled, step by step, into any lower minimum that it reaches with its electrons kept, either over less than 0.2 eV or, if that minimum is no hop away, by a way no higher than its lowest hop. Values are for the settled form unless they say otherwise. Only forms with the H on metal were searched, and a hydroxyl beside trapped electrons may lie lower. Further electrons count as the defect's if a metal within 4.2 Å of the H has a good share of them, so their trap may be a new bond beside it. Some starts at −1 moved metals or an O by 1 to 3 Å to make room for one, and how fast such a form arises is unknown. The learned potential followed up only the first round of those starts, and only where that gave a new or lower form. A hop moves an O or H by over 1.5 Å to another site, or changes what an H is bonded to. It keeps any trapped electrons at every minimum and saddle on its way, and in r²SCAN has a barrier back of at least 0.15 eV. Its barrier is r²SCAN's highest saddle over the start, with no zero-point energy or correction for images. Where it has several, those within 0.1 eV of that one were tested too, and some lower ones, as where its prefactor is large. Its rate adds the waiting time over any of them that lengthens the wait by a quarter or more in some method. An untested one may still be the slowest. A rate is along that one way, and counts no time in any minimum but the start. A hop's end may fall further. A single hop may be undone, so these aren't the activation energies of diffusion. Climbing-image nudged elastic bands (NEBs) ran towards the likeliest neighbouring minima. A saddle was sought at each hump, and any that converged was relaxed down both sides, until saddles, or NEBs with no hump, joined the two ends, or a few rounds had run. The lowest hops found are given, with each sort of end in turn. Rates are from harmonic transition-state theory with quantum modes and no thermal expansion, times Skodje and Truhlar's tunnelling factor for a parabolic barrier. A prefactor is one saddle's rate divided by exp(−barrier/kT), so it includes the zero-point energy, which the barrier leaves out. Every method's rate has r²SCAN's prefactor, in which any other mode within 15 cm⁻¹ of zero counts as 15. The modes are the whole cell's, at the lower cutoff. Structures and charges are r²SCAN's. In, Ga and Zn count as bonded to O within 2.65, 2.35 and 2.5 Å, and to H within 2.45, 2.2 and 2.25. A bond to O is broken or made if it passes that by 0.15 Å on both sides. Coordinates are in Å from the O, the vacant site, the H or the middle of two H.", "film's_making": "The film is modelled by 8 cubic, periodic and stoichiometric cells of 162 atoms, with no surface and no hydrogen of their own. A learned potential cooled each from a melt, at 10 K/ps from 1,900 to 700 K, at no pressure. r²SCAN relaxed the cells to zero pressure, though a cube keeps a shear stress of about 1 GPa, and aged them: it put a vacancy (neutral, and +2) or a proton at each O, or a hydride beside each metal atom, relaxed, undid that and relaxed again, and kept any form that was over 0.04 eV lower with no O–O or metal–metal bond. A wider search can still find lower ones. A sputtered or ALD film isn't made so, and its structure may differ.", "known_errors": "At 34 sites r²SCAN's search was repeated with twice the effort and another seed. Of their 50 lowest barriers, 37 stayed within 0.05 eV. The rest moved by a median of 24%, and three several-fold, mostly as the defect began in another form. At the full cutoff and with opposite finite differences, 12 hops' r²SCAN prefactors moved by 0.08 of a decade (root mean square; 20%), but the harmonic approximation itself wasn't tested. Converged again in cells eight times as large, in r²SCAN at the lower cutoff, 61 barriers moved by 0.10 eV (root mean square; 12% of their mean), and most where the defect rearranges the film widely. Nine more had saddles whose filled level lay over r²SCAN's conduction edge or within 0.3 eV of it, and at least four of those ionised. Even with their electrons kept at the defect, the nine fell by 25% on average (17% in HSE06 at those structures), and two by over 75%. At the same structures, 31 r²SCAN barriers differed in VASP by 0.05 eV (root mean square; 6%). Against the RPA at the same structures, 36 barriers of defects with H were on average 12% lower in r²SCAN, and 7 to 8% in HSE06 and DD-PBE0, while HISS's scattered by 12%. For 24 of bare vacancies, the root mean square difference was 5% in HSE06 and DD-PBE0, 10% in r²SCAN and 14% in HISS.", "lab_check": "We found no measured barrier or rate that is known to be this defect's, so these values are unchecked. Models of films' anneals and transistors' drift that were built on like calculations have missed their tests against measurements.", "cell": {"atoms": "Ga36 Zn36 O90", "side_Å": 12.61, "film's_density_g/cm³": 5.17}, "site": "cell 1, site 151 (Ga2Zn2), an O that was chosen at random, apart from its cell's others", "charges": [{"charge": "+1", "start": {"vacant_O_site_in_the_perfect_film": {"its_metals_(and_how_many_O_each_has)": "Ga at 1.84 Å (4 O), Ga at 1.89 Å (4 O), Zn at 2.03 Å (4 O), Zn at 2.46 Å (4 O)", "Bader_charge_e": -1.33, "electron's_potential_energy_over_the_mean_at_O_eV": -0.32}, "hydrogen_is": "H on metal", "hydrogen": [{"nearest_O_Å": 2.598, "its_metals": "Ga at 1.63 Å (3 O), Zn at 1.83 Å (3 O)", "Bader_charge_e": -0.46}]}, "search": "36 relaxations at neighbouring places, 21 NEBs and 27 saddles", "hops": [{"hop": "from H on metal to a hydroxyl", "saddles_on_the_way": 1, "H_moves_Å": [3.96], "film's_change": {"furthest_move": "O by 0.51 Å", "move_over_0.5_Å": "1 O"}, "saddle": {"its_unstable_mode_moves_most": "H", "hydrogen": [{"nearest_O_Å": 1.475, "its_metals": "Zn at 1.63 Å (3 O), Ga at 1.79 Å (3 O)", "Bader_charge_e": -0.09}], "atoms_within_3.5_Å_of_the_moving_H_xyz": "H 0.00 0.00 0.00; O 1.22 0.09 -0.83; Zn 0.28 1.37 0.83; Ga -1.21 -1.04 0.81; O -0.58 -2.09 -0.62; Ga 1.04 -1.71 -1.32; Zn -0.62 1.69 -2.09; O -0.82 2.65 -0.33; O -0.36 -1.66 2.34; Zn 3.03 0.53 -0.22; O -0.62 0.03 -3.08; O 1.65 2.27 1.61; O -2.83 -1.90 0.49", "imaginary_wavenumber_cm⁻¹": 1128}, "end": {"hydrogen_is": "a hydroxyl", "hydrogen": [{"nearest_O_Å": 0.991, "next_O_Å": 1.8, "between_those_O_Å": 2.76, "nearest_O's_metals": "Ga at 1.93 Å (4 O), Zn at 2.04 Å (4 O), Zn at 2.34 Å (3 O)", "Bader_charge_e": 0.61}], "trapped_electrons": {"of_the_highest_filled_level": "Ga with 3 O has 21% (and gains 0.67 e), Zn with 3 O has 19% (and gains 0.46 e)", "closest_of_those_metals": "Ga–Zn at 2.48 Å, against 3.13 in the perfect film"}}, "end_over_the_start_eV": {"r²SCAN": -0.09, "HSE06": -0.13, "DD-PBE0": -0.08, "HISS": 0.01, "HSE06, relaxed": -0.13}, "barrier_eV": {"r²SCAN": 1.73, "HSE06": 1.82, "DD-PBE0": 1.92, "HISS": 2.1, "HSE06, relaxed": 1.82}, "barrier's_range_across_methods": {"eV": 0.38, "percent_of_their_mean": 20}, "zero-point_change_eV": -0.08, "rates": {"100 °C": {"prefactor_THz": 280.0, "log10_of_the_rate_per_second": {"r²SCAN": -8.9, "HSE06": -10.2, "DD-PBE0": -11.4, "HISS": -14.0, "HSE06, relaxed": -10.2}, "range_in_decades": 5.1, "H's_rate_over_D's": 2.7}, "250 °C": {"prefactor_THz": 120.0, "log10_of_the_rate_per_second": {"r²SCAN": -2.5, "HSE06": -3.5, "DD-PBE0": -4.4, "HISS": -6.2, "HSE06, relaxed": -3.5}, "range_in_decades": 3.6, "H's_rate_over_D's": 1.9}, "400 °C": {"prefactor_THz": 89.0, "log10_of_the_rate_per_second": {"r²SCAN": 1.0, "HSE06": 0.3, "DD-PBE0": -0.4, "HISS": -1.8, "HSE06, relaxed": 0.3}, "range_in_decades": 2.8, "H's_rate_over_D's": 1.6}}}, {"hop": "from H on metal to a hydroxyl", "saddles_on_the_way": 1, "H_moves_Å": [2.91], "film's_change": {"furthest_move": "Ga by 0.46 Å"}, "saddle": {"its_unstable_mode_moves_most": "H", "hydrogen": [{"nearest_O_Å": 1.438, "next_O_Å": 2.75, "between_those_O_Å": 3.14, "nearest_O's_metals": "Ga at 1.83 Å (4 O), Zn at 1.99 Å (4 O)", "its_metals": "Ga at 1.68 Å (3 O), Zn at 1.97 Å (3 O)", "Bader_charge_e": -0.08}], "atoms_within_3.5_Å_of_the_moving_H_xyz": "H 0.00 0.00 0.00; O 0.43 -1.23 0.61; Ga -1.20 -0.27 -1.14; Zn 0.93 1.47 -0.92; Zn 1.01 -0.07 2.13; O -0.28 -1.24 -2.44; O -0.76 -0.28 2.96; O -2.38 -1.67 -1.16; O 0.41 2.16 2.26; O 1.75 0.65 -2.54; Ga 0.02 -2.89 1.27; Zn -1.52 2.14 1.94; O -2.67 1.06 -1.56; O 2.24 2.50 -0.08; Ga 1.47 -1.17 -2.95", "imaginary_wavenumber_cm⁻¹": 1227}, "end": {"hydrogen_is": "a hydroxyl", "hydrogen": [{"nearest_O_Å": 0.972, "next_O_Å": 2.35, "between_those_O_Å": 2.83, "nearest_O's_metals": "Ga at 1.91 Å (4 O), Ga at 2.19 Å (3 O), Zn at 2.30 Å (4 O)", "Bader_charge_e": 0.58}], "trapped_electrons": {"of_the_highest_filled_level": "Ga with 3 O has 24% (and gains 0.84 e), Zn with 3 O has 14% (and gains 0.32 e)", "closest_of_those_metals": "Ga–Zn at 2.52 Å, against 3.13 in the perfect film"}}, "end_over_the_start_eV": {"r²SCAN": 0.39, "HSE06": 0.4, "DD-PBE0": 0.48, "HISS": 0.67, "HSE06, relaxed": 0.39}, "barrier_eV": {"r²SCAN": 1.88, "HSE06": 2.0, "DD-PBE0": 2.12, "HISS": 2.38, "HSE06, relaxed": 2.0}, "barrier's_range_across_methods": {"eV": 0.49, "percent_of_their_mean": 24}, "zero-point_change_eV": -0.14, "rates": {"100 °C": {"prefactor_THz": 11000.0, "log10_of_the_rate_per_second": {"r²SCAN": -9.4, "HSE06": -11.0, "DD-PBE0": -12.6, "HISS": -16.1, "HSE06, relaxed": -11.0}, "range_in_decades": 6.7, "H's_rate_over_D's": 3.7}, "250 °C": {"prefactor_THz": 2900.0, "log10_of_the_rate_per_second": {"r²SCAN": -2.7, "HSE06": -3.8, "DD-PBE0": -5.0, "HISS": -7.4, "HSE06, relaxed": -3.8}, "range_in_decades": 4.8, "H's_rate_over_D's": 2.2}, "400 °C": {"prefactor_THz": 1700.0, "log10_of_the_rate_per_second": {"r²SCAN": 1.1, "HSE06": 0.3, "DD-PBE0": -0.7, "HISS": -2.6, "HSE06, relaxed": 0.2}, "range_in_decades": 3.7, "H's_rate_over_D's": 1.8}}, "notes": ["Its prefactor is unusually large, as the modes are much softer at the saddle. The harmonic rate may be too high."]}, {"hop": "H moves among the metals", "saddles_on_the_way": 1, "H_moves_Å": [3.95], "film's_change": {"furthest_move": "Zn by 0.98 Å", "move_over_0.5_Å": "1 Zn and 1 O"}, "saddle": {"its_unstable_mode_moves_most": "H", "hydrogen": [{"nearest_O_Å": 2.214, "its_metals": "Zn at 1.57 Å (4 O), Zn at 1.63 Å (3 O)", "Bader_charge_e": -0.37}], "atoms_within_3.5_Å_of_the_moving_H_xyz": "H 0.00 0.00 0.00; Zn -0.80 0.85 -1.05; Zn 0.66 0.70 1.31; O 1.54 -1.14 1.11; O -0.98 2.06 1.01; O -0.81 -0.71 -2.36; O -0.73 -2.57 0.39; Ga 1.08 -2.55 0.04; O 1.99 -0.15 -2.56; O -0.23 2.25 -2.33; Ga -1.30 -2.22 2.04; O -2.67 0.86 -1.70; Ga 0.72 -1.45 -2.87; O 1.54 1.46 2.73", "imaginary_wavenumber_cm⁻¹": 303}, "end": {"hydrogen_is": "H on metal", "hydrogen": [{"nearest_O_Å": 2.538, "its_metals": "Zn at 1.62 Å (3 O), Zn at 1.76 Å (4 O)", "Bader_charge_e": -0.4}]}, "end_over_the_start_eV": {"r²SCAN": 2.01, "HSE06": 2.12, "DD-PBE0": 2.16, "HISS": 2.24, "HSE06, relaxed": 2.12}, "barrier_eV": {"r²SCAN": 2.57, "HSE06": 2.7, "DD-PBE0": 2.75, "HISS": 2.87, "HSE06, relaxed": 2.7}, "barrier's_range_across_methods": {"eV": 0.3, "percent_of_their_mean": 11}, "zero-point_change_eV": -0.01, "rates": {"100 °C": {"prefactor_THz": 85.0, "log10_of_the_rate_per_second": {"r²SCAN": -20.7, "HSE06": -22.5, "DD-PBE0": -23.2, "HISS": -24.8, "HSE06, relaxed": -22.5}, "range_in_decades": 4.1, "H's_rate_over_D's": 1.1}, "250 °C": {"prefactor_THz": 100.0, "log10_of_the_rate_per_second": {"r²SCAN": -10.7, "HSE06": -12.0, "DD-PBE0": -12.5, "HISS": -13.6, "HSE06, relaxed": -12.0}, "range_in_decades": 2.9, "H's_rate_over_D's": 1.2}, "400 °C": {"prefactor_THz": 110.0, "log10_of_the_rate_per_second": {"r²SCAN": -5.2, "HSE06": -6.1, "DD-PBE0": -6.5, "HISS": -7.4, "HSE06, relaxed": -6.1}, "range_in_decades": 2.2, "H's_rate_over_D's": 1.2}}}]}], "note_on_the_runs": "A run of rough relaxations has up to four, with the time of all and the steps of the longest.", "run_times": ["rough r²SCAN relaxations of a search, in our DFT code, 9 runs (162 atoms): 421 to 703 s each on 4 vCPUs (AMD EPYC, Intel Xeon).", "rough r²SCAN bands, with their saddles and descents, in our DFT code, 21 runs (162 atoms): 248 to 5,030 s each on 4 vCPUs (AMD EPYC, Intel Xeon).", "r²SCAN saddle search and single point, in our DFT code, 3 runs (162 atoms): 253 to 524 s each on 8 vCPUs (AMD EPYC, Intel Xeon).", "single points in HSE06, DD-PBE0, HISS, with the search for lower states, in our DFT code, 6 runs (162 atoms): 40 to 53 s each on one H100.", "HSE06 saddle search and single point, in our DFT code, 3 runs (162 atoms): 24 to 35 s each on one H100.", "r²SCAN relaxation and single point, in our DFT code, 3 runs (162 atoms): 201 to 388 s each on 8 vCPUs (AMD EPYC, Intel Xeon).", "HSE06 relaxation and single point, in our DFT code, 3 runs (162 atoms): 22 to 31 s each on one H100.", "the whole cell's rough r²SCAN force constants, by finite differences, in our DFT code, 4 runs (162 atoms): 153 to 165 s each on one H100."]}